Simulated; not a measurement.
{"formula": "La5As2O10Cl", "space_group": "C2/m", "property": "Bader charges", "method": {"name": "r²SCAN, with Bader's analysis of the density", "program": "our DFT code", "known_error": "In our tests on over 100 crystals, our DFT code's and VASP's mean charges of an element differed by 0.01 e in the median, and by about 0.3 e at most, in perchlorates, where our DFT code's match a calculation with all the electrons."}, "notes": ["A Bader charge is not an oxidation state: in a salt it's usually smaller, and in an alloy it also counts how the atoms share the space.", "Our own script averages the atoms' charges, and gives any maximum of the density on a bond between two like atoms of a non-metal or metalloid to those atoms.", "The remaining notes are on the crystal's structure and ground state.", "The gap in r²SCAN is typically 20 to 30% too narrow, by our tests."], "structure": {"cell": {"a": 12.773, "b": 5.76, "c": 9.264, "beta": 117.41}, "sites": [["La", "2a", 0, 0, 0], ["La", "4i", 0.2489, 0, 0.8649], ["La", "4i", 0.5014, 0, 0.2938], ["As", "4i", 0.2167, 0, 0.3879], ["O", "4i", 0.3541, 0, 0.3856], ["O", "8j", 0.1204, 0.2546, 0.917], ["O", "8j", 0.1423, 0.2319, 0.2487], ["Cl", "2c", 0, 0, 0.5]], "relaxed_in": "r²SCAN", "starting_structure": "a guess, made by putting other elements into another crystal's structure, and relaxing or resizing it with learned potentials"}, "values": {"mean_charges_e": {"La": 2.17, "As": 1.71, "O": -1.34, "Cl": -0.82}, "mean_basin_volumes_Å3": {"La": 19.1, "As": 15.3, "O": 14.7, "Cl": 29.8}}, "ground_state": {"method": "r²SCAN", "program": "our DFT code", "energy_above_hull_meV_per_atom": 0, "magnetic_order": "none"}, "run_times": {"this_property": ["Our DFT code, r²SCAN single point with Bader charges (18 atoms, 162 k-points): 27 s on 16 vCPUs (Intel Xeon)."]}}